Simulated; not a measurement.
{"series": "On amorphous AlOF, one Al atom takes 2 of a neutral base", "what_changes": "the ligand", "about": "These values are gathered from the members' own records, and the series may have further members that aren't given here. A pair of members is compared in the methods that have both. The methods disagree on it if two put it in opposite orders, each by more than any stated margin, and it's otherwise too close to tell if one is within that margin. Signs are counted likewise. A percentage is null where the mean size is within the margin. Agreement between methods doesn't show that they're right.", "quantities": [{"quantity": "the energy to take up the last ligand, in eV", "methods_and_checks": ["A model of a step in thermal atomic layer etching. Materials and reagents are varied systematically, so this pair needn't be a known or workable etch. Each value is the energy of its equation's right side less the left, so a large positive one is a very unfavourable step. What isn't in square brackets is a gas. Each gas is the one written molecule, though some would condense or form dimers, as those of Al and Ga do strongly. Plane-wave PAW DFT, with no zero-point terms. Learned potentials proposed the structures, r²SCAN+rVV10 converged them, and any other method is a single point on those. RPBE has no dispersion term, so can put a state that dispersion binds, as it does a large adsorbed molecule, far too high. This sort of step hasn't been checked against measurements on surfaces. With two or more ligands on the atom, one search alone can miss a far lower form. "], "members": [{"member": "CO", "note": "[Al with 1 CO] + CO → [Al with 2 CO]. It starts from a rebuilt surface, 0.21 eV below the prepared one in r²SCAN+rVV10, in which the Al atom has 4 F and 2 O as neighbours. An O and an F have also traded sites about 5 Å from that atom, which gives 0.05 eV of that gain. With 1 CO, 1 of the surface's own F has gone to a new site, and that state's energy includes this, on which the methods can differ much. With 2 CO, 1 of the surface's own O has changed site. That state's energy includes this, on which the methods can differ much. In r²SCAN+rVV10 the last CO's uptake costs energy. Only forms that hold it on this Al atom were counted, so that state may be a forced one, whose energy includes the cost of opening the site, or a lower form was missed. The bonds that tie the atom to the surface fall from 5 to 4. By a learned potential, the surface with 2 CO on its Al atom is metastable by about 1.1 eV. Its own record lists a doubt.", "r²SCAN+rVV10": 0.59, "HSE06-D3(BJ)": 0.71, "rev-vdW-DF2": 0.62, "RPBE": 0.96, "ωB97M-V": 0.88}, {"member": "NH₃", "note": "[Al with 1 NH₃] + NH₃ → [Al with 2 NH₃]. It starts from a rebuilt surface, 0.21 eV below the prepared one in r²SCAN+rVV10, in which the Al atom has 4 F and 2 O as neighbours. An O and an F have also traded sites about 5 Å from that atom, which gives 0.05 eV of that gain. With 1 NH₃, 1 of the surface's own O has changed site. That state's energy includes this, on which the methods can differ much. With 2 NH₃, 1 of the surface's own O has changed site. That state's energy includes this, on which the methods can differ much. By a learned potential, the surface with 1 NH₃ on its Al atom is metastable by about 0.4 eV. Its own record lists a doubt.", "r²SCAN+rVV10": -0.79, "HSE06-D3(BJ)": -0.77, "rev-vdW-DF2": -0.62, "RPBE": 0.06, "ωB97M-V": -0.73}, {"member": "PMe₃", "note": "[Al with 1 PMe₃] + PMe₃ → [Al with 2 PMe₃]. It starts from a rebuilt surface, 0.21 eV below the prepared one in r²SCAN+rVV10, in which the Al atom has 4 F and 2 O as neighbours. An O and an F have also traded sites about 5 Å from that atom, which gives 0.05 eV of that gain. With 1 PMe₃, 1 of the surface's own O has changed site. That state's energy includes this, on which the methods can differ much. With 2 PMe₃, 2 of the surface's own O have changed site. That state's energy includes this, on which the methods can differ much. PMe₃ is trimethylphosphine. By a learned potential, the surface with 2 PMe₃ on its Al atom is metastable by about 1.8 eV. Its own record lists a doubt.", "r²SCAN+rVV10": 0.16, "HSE06-D3(BJ)": 0.1, "rev-vdW-DF2": 0.0, "RPBE": 0.41, "ωB97M-V": 0.19}, {"member": "py", "note": "[Al with 1 py] + pyridine → [Al with 2 py]. It starts from a rebuilt surface, 0.21 eV below the prepared one in r²SCAN+rVV10, in which the Al atom has 4 F and 2 O as neighbours. An O and an F have also traded sites about 5 Å from that atom, which gives 0.05 eV of that gain. With 1 py, 1 of the surface's own O has changed site. That state's energy includes this, on which the methods can differ much. With 2 py, 2 of the surface's own O have changed site. That state's energy includes this, on which the methods can differ much. With 2 py, the Al atom has moved 2.0 Å from its place in the rebuilt surface, and is already partly removed. In r²SCAN+rVV10 the last py's uptake costs energy. Only forms that hold it on this Al atom were counted, so that state may be a forced one, whose energy includes the cost of opening the site, or a lower form was missed. The bonds that tie the atom to the surface fall from 5 to 4. py is pyridine. By a learned potential, the surface with 2 py on its Al atom is metastable by about 2.1 eV. Its own record lists a doubt.", "r²SCAN+rVV10": 0.4, "HSE06-D3(BJ)": 0.42, "rev-vdW-DF2": 0.18, "RPBE": 0.26, "ωB97M-V": 0.41}], "agreement": {"margin": 0.03, "all methods but RPBE": {"on_each_member's_sign": {"agree": 3, "disagree": 0, "too_close_to_tell": 1}, "on_each_pair's_order": {"agree": 6, "disagree": 0}}, "all methods": {"on_each_member's_sign": {"agree": 2, "disagree": 1, "too_close_to_tell": 1}, "on_each_pair's_order": {"agree": 5, "disagree": 1}}, "HSE06-D3(BJ) against r²SCAN+rVV10": {"on_each_member's_sign": {"agree": 4, "disagree": 0}, "on_each_pair's_order": {"agree": 6, "disagree": 0}, "mean_difference": 0.025, "mean_absolute_difference_as_percent_of_the_mean_size": 11.3, "mean_absolute_difference_in_changes_between_members_as_percent_of_their_mean_size": 12.3}, "rev-vdW-DF2 against r²SCAN+rVV10": {"on_each_member's_sign": {"agree": 3, "disagree": 0, "too_close_to_tell": 1}, "on_each_pair's_order": {"agree": 6, "disagree": 0}, "mean_difference": -0.045, "mean_absolute_difference_as_percent_of_the_mean_size": 29.9, "mean_absolute_difference_in_changes_between_members_as_percent_of_their_mean_size": 31.1}, "ωB97M-V against r²SCAN+rVV10": {"on_each_member's_sign": {"agree": 4, "disagree": 0}, "on_each_pair's_order": {"agree": 6, "disagree": 0}, "mean_difference": 0.0975, "mean_absolute_difference_as_percent_of_the_mean_size": 20.1, "mean_absolute_difference_in_changes_between_members_as_percent_of_their_mean_size": 19.9}, "RPBE against r²SCAN+rVV10": {"on_each_member's_sign": {"agree": 3, "disagree": 1}, "on_each_pair's_order": {"agree": 5, "disagree": 1}, "mean_difference": 0.333, "mean_absolute_difference_as_percent_of_the_mean_size": 83.0, "mean_absolute_difference_in_changes_between_members_as_percent_of_their_mean_size": 70.5}}}, {"quantity": "the energy for the atom to leave with its ligands, in eV", "methods_and_checks": ["A model of a step in thermal atomic layer etching. Materials and reagents are varied systematically, so this pair needn't be a known or workable etch. Each value is the energy of its equation's right side less the left, so a large positive one is a very unfavourable step. What isn't in square brackets is a gas. Each gas is the one written molecule, though some would condense or form dimers, as those of Al and Ga do strongly. Plane-wave PAW DFT, with no zero-point terms. Learned potentials proposed the structures, r²SCAN+rVV10 converged them, and any other method is a single point on those. RPBE has no dispersion term, so can put a state that dispersion binds, as it does a large adsorbed molecule, far too high. This sort of step hasn't been checked against measurements on surfaces. With two or more ligands on the atom, one search alone can miss a far lower form. "], "members": [{"member": "CO", "note": "[Al with 2 CO] → [vacancy] + AlF₃(CO)₂. It starts from a rebuilt surface, 0.21 eV below the prepared one in r²SCAN+rVV10, in which the Al atom has 4 F and 2 O as neighbours. An O and an F have also traded sites about 5 Å from that atom, which gives 0.05 eV of that gain. With 2 CO, 1 of the surface's own O has changed site. That state's energy includes this, on which the methods can differ much. In r²SCAN+rVV10 the last CO's uptake costs energy. Only forms that hold it on this Al atom were counted, so that state may be a forced one, whose energy includes the cost of opening the site, or a lower form was missed. The bonds that tie the atom to the surface fall from 5 to 4. Around the vacancy, 1 of the surface's own O has changed site. That state's energy includes this, on which the methods can differ much. By a learned potential, the surface with 2 CO on its Al atom is metastable by about 1.1 eV. In r²SCAN+rVV10 the vacancy can heal by 0.8 eV. Its own record lists a doubt.", "r²SCAN+rVV10": 4.01, "HSE06-D3(BJ)": 3.55, "rev-vdW-DF2": 3.13, "RPBE": 0.79, "ωB97M-V": 3.69}, {"member": "NH₃", "note": "[Al with 2 NH₃] → [vacancy] + AlF₃(NH₃)₂. It starts from a rebuilt surface, 0.21 eV below the prepared one in r²SCAN+rVV10, in which the Al atom has 4 F and 2 O as neighbours. An O and an F have also traded sites about 5 Å from that atom, which gives 0.05 eV of that gain. With 2 NH₃, 1 of the surface's own O has changed site. That state's energy includes this, on which the methods can differ much. Around the vacancy, 1 of the surface's own O has changed site. That state's energy includes this, on which the methods can differ much. By a learned potential, the surface with 2 NH₃ on its Al atom is metastable by about 0.3 eV. In r²SCAN+rVV10 the vacancy can heal by 0.8 eV. Its own record lists a doubt.", "r²SCAN+rVV10": 4.87, "HSE06-D3(BJ)": 4.6, "rev-vdW-DF2": 3.94, "RPBE": 1.56, "ωB97M-V": 4.69}, {"member": "PMe₃", "note": "[Al with 2 PMe₃] → [vacancy] + AlF₃(PMe₃)₂. It starts from a rebuilt surface, 0.21 eV below the prepared one in r²SCAN+rVV10, in which the Al atom has 4 F and 2 O as neighbours. An O and an F have also traded sites about 5 Å from that atom, which gives 0.05 eV of that gain. With 2 PMe₃, 2 of the surface's own O have changed site. That state's energy includes this, on which the methods can differ much. Around the vacancy, 1 of the surface's own O has changed site. That state's energy includes this, on which the methods can differ much. By a learned potential, the surface with 2 PMe₃ on its Al atom is metastable by about 1.8 eV. In r²SCAN+rVV10 the vacancy can heal by 0.8 eV. Its own record lists a doubt.", "r²SCAN+rVV10": 4.03, "HSE06-D3(BJ)": 3.88, "rev-vdW-DF2": 3.29, "RPBE": 0.72, "ωB97M-V": 3.93}, {"member": "py", "note": "[Al with 2 py] → [vacancy] + AlF₃(py)₂. It starts from a rebuilt surface, 0.21 eV below the prepared one in r²SCAN+rVV10, in which the Al atom has 4 F and 2 O as neighbours. An O and an F have also traded sites about 5 Å from that atom, which gives 0.05 eV of that gain. With 2 py, 2 of the surface's own O have changed site. That state's energy includes this, on which the methods can differ much. With 2 py, the Al atom has moved 2.0 Å from its place in the rebuilt surface, and is already partly removed. In r²SCAN+rVV10 the last py's uptake costs energy. Only forms that hold it on this Al atom were counted, so that state may be a forced one, whose energy includes the cost of opening the site, or a lower form was missed. The bonds that tie the atom to the surface fall from 5 to 4. Around the vacancy, 1 of the surface's own O has changed site. That state's energy includes this, on which the methods can differ much. By a learned potential, the surface with 2 py on its Al atom is metastable by about 2.1 eV. In r²SCAN+rVV10 the vacancy can heal by 0.8 eV. Its own record lists a doubt.", "r²SCAN+rVV10": 3.86, "HSE06-D3(BJ)": 3.67, "rev-vdW-DF2": 3.2, "RPBE": 0.95, "ωB97M-V": 3.79}], "agreement": {"margin": 0.03, "all methods but RPBE": {"on_each_member's_sign": {"agree": 4, "disagree": 0}, "on_each_pair's_order": {"agree": 4, "disagree": 1, "too_close_to_tell": 1}}, "all methods": {"on_each_member's_sign": {"agree": 4, "disagree": 0}, "on_each_pair's_order": {"agree": 3, "disagree": 3}}, "HSE06-D3(BJ) against r²SCAN+rVV10": {"on_each_member's_sign": {"agree": 4, "disagree": 0}, "on_each_pair's_order": {"agree": 4, "disagree": 1, "too_close_to_tell": 1}, "mean_difference": -0.268, "mean_absolute_difference_as_percent_of_the_mean_size": 6.4, "mean_absolute_difference_in_changes_between_members_as_percent_of_their_mean_size": 33.1}, "rev-vdW-DF2 against r²SCAN+rVV10": {"on_each_member's_sign": {"agree": 4, "disagree": 0}, "on_each_pair's_order": {"agree": 4, "disagree": 1, "too_close_to_tell": 1}, "mean_difference": -0.802, "mean_absolute_difference_as_percent_of_the_mean_size": 19.1, "mean_absolute_difference_in_changes_between_members_as_percent_of_their_mean_size": 31.1}, "ωB97M-V against r²SCAN+rVV10": {"on_each_member's_sign": {"agree": 4, "disagree": 0}, "on_each_pair's_order": {"agree": 4, "disagree": 1, "too_close_to_tell": 1}, "mean_difference": -0.167, "mean_absolute_difference_as_percent_of_the_mean_size": 4.0, "mean_absolute_difference_in_changes_between_members_as_percent_of_their_mean_size": 27.2}, "RPBE against r²SCAN+rVV10": {"on_each_member's_sign": {"agree": 4, "disagree": 0}, "on_each_pair's_order": {"agree": 3, "disagree": 2, "too_close_to_tell": 1}, "mean_difference": -3.19, "mean_absolute_difference_as_percent_of_the_mean_size": 76.0, "mean_absolute_difference_in_changes_between_members_as_percent_of_their_mean_size": 42.3}}}, {"quantity": "the energy of the whole removal from this site, in eV", "methods_and_checks": ["A model of a step in thermal atomic layer etching. Materials and reagents are varied systematically, so this pair needn't be a known or workable etch. Each value is the energy of its equation's right side less the left, so a large positive one is a very unfavourable step. What isn't in square brackets is a gas. Each gas is the one written molecule, though some would condense or form dimers, as those of Al and Ga do strongly. Plane-wave PAW DFT, with no zero-point terms. Learned potentials proposed the structures, r²SCAN+rVV10 converged them, and any other method is a single point on those. RPBE has no dispersion term, so can put a state that dispersion binds, as it does a large adsorbed molecule, far too high. This sort of step hasn't been checked against measurements on surfaces. With two or more ligands on the atom, one search alone can miss a far lower form. "], "members": [{"member": "CO", "note": "[surface] + 2 CO → [vacancy] + AlF₃(CO)₂. It starts from a rebuilt surface, 0.21 eV below the prepared one in r²SCAN+rVV10, in which the Al atom has 4 F and 2 O as neighbours. An O and an F have also traded sites about 5 Å from that atom, which gives 0.05 eV of that gain. Around the vacancy, 1 of the surface's own O has changed site. That state's energy includes this, on which the methods can differ much. In r²SCAN+rVV10 the vacancy can heal by 0.8 eV. Its own record lists a doubt.", "r²SCAN+rVV10": 4.4, "HSE06-D3(BJ)": 4.17, "rev-vdW-DF2": 3.6, "RPBE": 2.08, "ωB97M-V": 4.44}, {"member": "NH₃", "note": "[surface] + 2 NH₃ → [vacancy] + AlF₃(NH₃)₂. It starts from a rebuilt surface, 0.21 eV below the prepared one in r²SCAN+rVV10, in which the Al atom has 4 F and 2 O as neighbours. An O and an F have also traded sites about 5 Å from that atom, which gives 0.05 eV of that gain. Around the vacancy, 1 of the surface's own O has changed site. That state's energy includes this, on which the methods can differ much. In r²SCAN+rVV10 the vacancy can heal by 0.8 eV. Its own record lists a doubt.", "r²SCAN+rVV10": 2.72, "HSE06-D3(BJ)": 2.52, "rev-vdW-DF2": 2.04, "RPBE": 0.68, "ωB97M-V": 2.7}, {"member": "PMe₃", "note": "[surface] + 2 PMe₃ → [vacancy] + AlF₃(PMe₃)₂. It starts from a rebuilt surface, 0.21 eV below the prepared one in r²SCAN+rVV10, in which the Al atom has 4 F and 2 O as neighbours. An O and an F have also traded sites about 5 Å from that atom, which gives 0.05 eV of that gain. Around the vacancy, 1 of the surface's own O has changed site. That state's energy includes this, on which the methods can differ much. In r²SCAN+rVV10 the vacancy can heal by 0.8 eV. Its own record lists a doubt.", "r²SCAN+rVV10": 3.24, "HSE06-D3(BJ)": 2.94, "rev-vdW-DF2": 2.52, "RPBE": 1.19, "ωB97M-V": 3.29}, {"member": "py", "note": "[surface] + 2 pyridine → [vacancy] + AlF₃(py)₂. It starts from a rebuilt surface, 0.21 eV below the prepared one in r²SCAN+rVV10, in which the Al atom has 4 F and 2 O as neighbours. An O and an F have also traded sites about 5 Å from that atom, which gives 0.05 eV of that gain. Around the vacancy, 1 of the surface's own O has changed site. That state's energy includes this, on which the methods can differ much. In r²SCAN+rVV10 the vacancy can heal by 0.8 eV. Its own record lists a doubt.", "r²SCAN+rVV10": 2.66, "HSE06-D3(BJ)": 2.5, "rev-vdW-DF2": 1.99, "RPBE": 0.86, "ωB97M-V": 2.64}], "agreement": {"margin": 0.03, "all methods but RPBE": {"on_each_member's_sign": {"agree": 4, "disagree": 0}, "on_each_pair's_order": {"agree": 5, "disagree": 0, "too_close_to_tell": 1}}, "all methods": {"on_each_member's_sign": {"agree": 4, "disagree": 0}, "on_each_pair's_order": {"agree": 5, "disagree": 1}}, "HSE06-D3(BJ) against r²SCAN+rVV10": {"on_each_member's_sign": {"agree": 4, "disagree": 0}, "on_each_pair's_order": {"agree": 5, "disagree": 0, "too_close_to_tell": 1}, "mean_difference": -0.223, "mean_absolute_difference_as_percent_of_the_mean_size": 6.8, "mean_absolute_difference_in_changes_between_members_as_percent_of_their_mean_size": 7.8}, "rev-vdW-DF2 against r²SCAN+rVV10": {"on_each_member's_sign": {"agree": 4, "disagree": 0}, "on_each_pair's_order": {"agree": 6, "disagree": 0}, "mean_difference": -0.718, "mean_absolute_difference_as_percent_of_the_mean_size": 22.0, "mean_absolute_difference_in_changes_between_members_as_percent_of_their_mean_size": 7.5}, "ωB97M-V against r²SCAN+rVV10": {"on_each_member's_sign": {"agree": 4, "disagree": 0}, "on_each_pair's_order": {"agree": 6, "disagree": 0}, "mean_difference": 0.0125, "mean_absolute_difference_as_percent_of_the_mean_size": 1.0, "mean_absolute_difference_in_changes_between_members_as_percent_of_their_mean_size": 4.7}, "RPBE against r²SCAN+rVV10": {"on_each_member's_sign": {"agree": 4, "disagree": 0}, "on_each_pair's_order": {"agree": 5, "disagree": 1}, "mean_difference": -2.05, "mean_absolute_difference_as_percent_of_the_mean_size": 63.1, "mean_absolute_difference_in_changes_between_members_as_percent_of_their_mean_size": 27.4}}}]}